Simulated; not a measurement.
{"formula": "Y2AtCl2", "space_group": "C2/m", "property": "effective masses", "method": {"name": "r²SCAN+rVV10 without spin–orbit coupling or phonons, as the bare bands' conductivity masses, averaged over each edge's carriers at 300 K", "program": "The DFT code and BoltzTraP2 26.3.1"}, "notes": ["A carrier's mass is the harmonic mean over directions.", "The distance to the next band is the least at one k-point, among the states within 0.1 eV of the edge.", "Spin–orbit coupling on its heavy atoms can change the masses markedly.", "Coordinates of k are in the reciprocal axes of the conventional cell.", "The remaining notes are on the crystal's structure and ground state.", "Nearly all the compounds of At from which the hull is built are copies of like elements' compounds, so a missing competing phase is likelier than usual.", "Spin–orbit coupling, left out unless a result names it, is strong in At. In our r²SCAN tests it raised four astatides' formation energies by 0.2 eV per At atom, lowered KAtF₄'s by as much, and narrowed the astatides' gaps by up to 0.9 eV."], "caution": "Some of these results are doubtful; see the notes after them.", "values": {"electron_mass_mₑ": 1.6, "electron_masses_by_direction_mₑ": {"along b": 0.9, "at 3° from c": 1.5, "at 3° from the normal to the bc plane": 9.1}, "electron_density_of_states_mass_mₑ": 3.1, "effective_density_of_conduction_states_at_300_K_per_cm3": 1.3e+20, "conduction_bottom_at": "near k = (1, 0.42, 0)", "distance_to_the_next_conduction_band_eV": 0.02, "hole_mass_mₑ": 9.0, "hole_masses_by_direction_mₑ": {"along b": 6.0, "along a": 7.1, "normal to the ab plane": 39}, "hole_density_of_states_mass_mₑ": 10, "effective_density_of_valence_states_at_300_K_per_cm3": 8.2e+20, "valence_top_at": "zone-boundary point k = (1, 0, 0)", "distance_to_the_next_valence_band_eV": 0.16}, "structure": {"cell": {"a": 15.249, "b": 3.968, "c": 10.769, "beta": 116.59}, "sites": [["Y", "4i", 0.0917, 0, 0.4567], ["Y", "4i", 0.3718, 0, 0.2291], ["At", "4i", 0.1376, 0, 0.0158], ["Cl", "4i", 0.2747, 0, 0.3907], ["Cl", "4i", 0.4406, 0, 0.7345]], "relaxed_in": "r²SCAN+rVV10", "starting_structure": "a guess, made by putting other elements into another crystal's structure, with its cell estimated from like compounds, by learned potentials and a fit to DFT's volumes"}, "ground_state": {"method": "r²SCAN+rVV10", "program": "dft", "energy_above_hull_meV_per_atom": 4, "magnetic_order": "none"}, "notes_on_the_results": {"notes": ["The remaining notes are on the crystal's structure and ground state.", "At its size, the gap in r²SCAN+rVV10 is typically 20 to 40% too narrow, by our tests, and can be under half the real one."], "on_the_method": {"known_error": "We have no test on bands as narrow as its holes', whose masses depend strongly on the functional, and whose real carriers often hop as small polarons, while in our tests the electrons' masses of 12 semiconductors were 8% off HSE06's."}}, "run_times": {"this_property": ["r²SCAN+rVV10 single point with band energies, 5 runs (10 atoms, 96 k-points): from 11 s (bands at 64 k-points) to 53 s (bands at 282 k-points) on 16 vCPUs, summing to 2.5 min.", "BoltzTraP2, band interpolation and Boltzmann transport (10 atoms, 4 bands, 565 irreducible k-points): 4 s on 4 vCPUs (AMD EPYC).", "Together these used 40 vCPU-minutes."]}}